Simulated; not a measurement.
{"property": "nucleation of a metal on a surface: a small cluster, flat against heaped", "metal": "Au", "atoms": 6, "substrate": "hydroxylated monoclinic HfO₂(-111), with 2.3 terminal OH and 2.3 bridging OH per nm²", "series": ["Au clusters on hydroxylated monoclinic HfO₂(-111), with 2.3 terminal OH and 2.3 bridging OH per nm², by the number of atoms", "Clusters of 6 atoms on hydroxylated monoclinic HfO₂(-111), with 2.3 terminal OH and 2.3 bridging OH per nm², by the metal", "Clusters of 6 Au atoms, by the substrate"], "slab": "The slab was cut from the bulk crystal, with 3 trilayers, of which the lowest is held. Water was split on it, at places that were sought with the learned potential PET-MAD and ranked in r²SCAN+rVV10. Its back has the same ending, which is held too. Its cell has 126 atoms. A terminal OH can lean over to bridge two Hf at almost no change of energy, so an adsorbate can move it. On the like face of ZrO₂ every OH is bridging.", "method": "Plane-wave PAW DFT, with a dipole correction, a 2×2 k-mesh and 0.03 eV of Gaussian smearing, from which the energies are extrapolated to none. r²SCAN+rVV10 (cutoff 570 eV) chose the structures. PBEsol (510 eV) and rev-vdW-DF2 (510 eV) relaxed those again wherever they give a value, with no wider search. All are on r²SCAN+rVV10's lattice. HSE06+D3(BJ) (510 eV) gives single points on r²SCAN+rVV10's structures. In the DFT code each final energy had a search for lower electronic states with collinear spins, which doesn't try every magnetic order. There is no spin–orbit, zero-point or thermal term, and no vibrations were calculated. The free atom is in each method's lowest state, which needn't be the real atom's.", "search": "The learned potentials PET-MAD-S v1.6.0 and PET-OMat-S v1.0.0 (with D3) and a third one relaxed 510 random, grown and altered starts, and any that split or came within 4.3 Å of its periodic image was dropped. r²SCAN+rVV10 at 450 eV on a 1×1 k-mesh shifted off Γ began to relax 25 of their low structures, and went on with 9, of which 6 had the full settings. A potential also chose some of the relaxations' steps, but every structure here ends on DFT's own forces (at most 0.06 eV/Å, or 0.08 in the other relaxed methods).", "definitions": "A cluster is heaped if an atom sits on top of others, or stands over 1.2 Å above one and clearly further from the slab, so an upright one counts. Any other is called flat, and can be tilted, puckered or even three-dimensional. Either may be a saddle. One under which a bond of the slab has parted counts apart, as reacted. Reactions, alloying and defects weren't searched for. But for their difference, the energies are of the lower of flat and heaped, and a positive binding is a gain.", "known_errors": "This method missed our own marks against measurements. In r²SCAN+rVV10, dimers' binding on metals had a median error of 47% (0.09 eV; always guessing the measured median gives 34%), too strong in 6 of 14, with the right sign in 10 of 11 changes over 0.1 eV. Lone atoms' binding, nearly all on metals, had a median error of 26% (0.53 eV; always guessing the measured median gives 15%), too strong in 21 of 26, with the right sign in 48 of 62 changes over 0.1 eV. Whether the flat cluster of six is the lower gave the observed wetting in 50 of 59 pairs, and wrongly said 'wets' in 9 and 'does not wet' in 0, while guessing that metals alone are wetted gets 50. No nitride, silica or passivated face was among these. A search of twice the effort from another seed, on 25 random pairs of this sort, ended over 0.1 eV lower for 8 of 129 structures and as much higher for 1 (by at most 1.2 eV, or 11% of that one's binding against free atoms). It found 6 forms that the first hadn't, and missed 3. With a denser mesh (and a metal one layer thicker) or a wider sheet, the binding per atom of 12 clusters of four against free atoms moved by at most 0.09 eV (2%). Heaped less flat moved by at most 0.11 eV (10% of its mean size), but for one case whose new search missed the lowest heap, by 2.0 eV.", "doubts": ["Some of these results are doubtful; see the notes after them."], "note": "Its flat form's atoms differ in height by 1.0 Å, so that form isn't a level layer.", "energies_eV": {"heaped less flat, for the whole cluster (positive if flat is lower)": {"r²SCAN+rVV10": 0.13, "PBEsol": -0.02, "rev-vdW-DF2": 0.02, "HSE06+D3(BJ)": 0.08}, "binding per atom, against lone adatoms": {"r²SCAN+rVV10": 1.42, "PBEsol": 1.58, "rev-vdW-DF2": 1.39, "HSE06+D3(BJ)": 1.42}, "binding of the last atom, against a lone adatom": {"r²SCAN+rVV10": 2.01, "PBEsol": 2.18, "rev-vdW-DF2": 2.01}, "energy per atom over the bulk metal": {"r²SCAN+rVV10": 1.11, "PBEsol": 1.13, "rev-vdW-DF2": 1.0}, "binding per atom, against free atoms": {"r²SCAN+rVV10": 2.7, "PBEsol": 2.6, "rev-vdW-DF2": 2.37, "HSE06+D3(BJ)": 2.42}, "binding against two clusters, of 4 and 2 atoms": {"r²SCAN+rVV10": 0.35, "PBEsol": 0.5, "rev-vdW-DF2": 0.43, "HSE06+D3(BJ)": 0.39}, "binding against two clusters, of 3 and 3 atoms": {"r²SCAN+rVV10": 2.15, "PBEsol": 2.41, "rev-vdW-DF2": 2.16}}, "agreement_on_the_sign": {"heaped less flat, for the whole cluster (positive if flat is lower)": "too close to tell, as a value is within 0.05 eV of zero", "binding per atom, against lone adatoms": "all 4 methods agree"}, "reacted_over_the_lowest_intact_in_r²SCAN+rVV10_eV": -0.65, "structures_in_r²SCAN+rVV10": {"surface_cell_ang": [[11.87, 0.0], [-4.94, 11.03]], "flat": {"shape": "three-dimensional", "raised_atoms": 0, "distances_between_neighbours_ang": [2.55, 2.56, 2.58, 2.64, 2.66, 2.66, 2.7], "each_atom's_nearest_in_the_slab_ang": ["O 2.18", "O 2.17", "O 2.95, H 3.31", "O 2.29, H 2.39", "H 2.32", "Hf 2.87, O 3.08, H 3.18, O 3.22"], "heights_over_the_clean_slab's_highest_atom_but_H_ang": [0.89, 0.89, 1.61, 0.66, 1.47, 1.05], "largest_move_of_a_slab_atom_but_H_ang": 0.62, "bader_charge_e": -0.22, "atoms'_Hirshfeld_moments_muB": [0.0, 0.0, 0.0, 0.0, 0.0, 0.0], "moment_of_the_cell_muB": 0.0, "highest_filled_and_lowest_empty_level_on_the_mesh_from_the_vacuum_eV": [-5.99, -3.84], "binding_within_the_cluster_lifted_off_and_frozen_eV": 10.79, "binding_of_that_frozen_cluster_to_the_slab_eV": 5.44, "distance_to_its_periodic_image_ang": 5.6, "atoms_from_its_middle_ang": ["Au 1.04 2.87 -0.21", "Au 3.12 1.38 -0.20", "Au 0.73 0.35 0.52", "Au 0.71 -2.05 -0.44", "Au -1.58 -0.96 0.37", "Au -4.03 -1.59 -0.05"], "nearest_slab_atoms_ang": ["O 4.92 0.47 -1.00", "O -0.38 4.34 -0.94", "O 1.01 -3.34 -2.30", "H -2.17 0.80 -1.02", "H -0.75 -3.93 -0.48", "H -1.23 4.29 -0.49", "O 1.66 4.12 -2.54", "Hf 1.95 -1.32 -2.79", "H 5.72 0.41 -0.45", "O -1.43 -3.80 -1.14", "Hf -4.19 -1.62 -2.91", "O 0.85 0.49 -2.42", "Hf 2.08 2.07 -2.96", "O 3.23 0.23 -3.05", "O -5.44 -3.21 -2.25", "O 4.11 2.63 -2.93", "O 3.64 -2.16 -1.73", "H 4.14 -1.49 -1.23", "O -4.65 0.46 -2.45", "O -2.05 1.46 -1.73", "Hf -1.11 -2.93 -3.00", "O -2.17 -1.07 -2.90"]}, "heaped": {"shape": "planar", "raised_atoms": 3, "distances_between_neighbours_ang": [2.55, 2.57, 2.58, 2.63, 2.63, 2.66, 2.72, 2.77, 2.8], "each_atom's_nearest_in_the_slab_ang": ["O 2.21, O 2.54", "H 3.33", "O 2.89, H 2.99, Hf 3.01, O 3.17, O 3.29", "O 2.20", "H 2.37", "H 3.11, H 3.17, O 3.46"], "heights_over_the_clean_slab's_highest_atom_but_H_ang": [0.79, 2.05, 1.23, 0.9, 1.99, 2.97], "largest_move_of_a_slab_atom_but_H_ang": 1.49, "bader_charge_e": -0.16, "atoms'_Hirshfeld_moments_muB": [0.0, 0.0, 0.0, 0.0, 0.0, 0.0], "moment_of_the_cell_muB": 0.0, "highest_filled_and_lowest_empty_level_on_the_mesh_from_the_vacuum_eV": [-5.67, -3.54], "binding_within_the_cluster_lifted_off_and_frozen_eV": 12.79, "binding_of_that_frozen_cluster_to_the_slab_eV": 3.31, "distance_to_its_periodic_image_ang": 7.4, "atoms_from_its_middle_ang": ["Au -0.50 -2.83 -0.87", "Au -1.38 -0.69 0.40", "Au 1.20 -0.94 -0.43", "Au 2.57 1.31 -0.75", "Au 0.28 1.56 0.34", "Au -2.16 1.58 1.31"], "nearest_slab_atoms_ang": ["O 4.51 0.87 -1.70", "O -2.12 -4.17 -1.56", "H -0.85 3.10 -1.07", "O 0.13 -4.04 -3.01", "H -2.95 -3.89 -1.16", "H 5.11 0.39 -1.12", "O -0.03 -0.17 -2.93", "Hf 1.07 -2.02 -3.23", "H 2.77 -3.29 -1.41", "Hf 1.22 1.38 -3.53", "O 3.20 1.95 -3.71", "O 2.81 -2.92 -2.30", "H -2.35 1.56 -1.85", "Hf -1.92 -3.61 -3.63", "O -1.60 3.23 -1.67", "O 2.40 -0.46 -3.45"]}, "reacted": {"shape": "planar", "distances_between_neighbours_ang": [2.58, 2.63, 2.64, 2.64, 2.67, 2.68, 2.71, 2.74, 2.77], "each_atom's_nearest_in_the_slab_ang": ["H 2.67, O 2.98", "O 2.20", "O 2.27", "H 2.30", "O 2.27", "H 2.46"], "heights_over_the_clean_slab's_highest_atom_but_H_ang": [1.66, 1.0, 1.05, 1.34, 0.83, 1.07], "slab_bonds_parted": {"Hf–O": 1}, "largest_move_of_a_slab_atom_but_H_ang": 3.2, "bader_charge_e": -0.2, "atoms'_Hirshfeld_moments_muB": [0.0, 0.0, 0.0, 0.0, 0.0, 0.0], "moment_of_the_cell_muB": 0.0, "highest_filled_and_lowest_empty_level_on_the_mesh_from_the_vacuum_eV": [-5.68, -3.76], "distance_to_its_periodic_image_ang": 7.3, "atoms_from_its_middle_ang": ["Au -1.57 -0.07 0.50", "Au -1.73 2.43 -0.16", "Au -1.34 -2.66 -0.11", "Au 0.89 -1.30 0.18", "Au 3.07 0.24 -0.33", "Au 0.69 1.36 -0.09"], "nearest_slab_atoms_ang": ["O -2.21 4.30 -1.22", "O -3.15 -3.70 -0.98", "O 5.12 1.15 -0.67", "H 1.82 -2.99 -1.05", "H 1.73 3.31 -1.14", "H 5.01 2.03 -0.28", "H -3.79 0.45 -0.89", "H -3.96 -3.46 -0.52", "H -2.84 4.90 -0.81", "O -0.53 3.04 -2.67", "Hf -0.26 -2.38 -2.75", "O -1.19 -4.36 -2.53", "Hf 3.01 -0.23 -3.26", "O 1.44 -3.42 -1.83", "O -1.34 -0.54 -2.44", "O 4.92 -0.72 -2.53", "Hf -0.12 1.02 -3.03", "O 1.09 -0.81 -2.91", "O 1.90 1.60 -3.10", "Hf -2.61 3.48 -3.16"]}}, "states_in_HSE06+D3(BJ)": {"flat": {"moment_of_the_cell_muB": 0.0, "highest_filled_and_lowest_empty_level_on_the_mesh_from_the_vacuum_eV": [-6.14, -3.47]}, "heaped": {"moment_of_the_cell_muB": 0.0, "highest_filled_and_lowest_empty_level_on_the_mesh_from_the_vacuum_eV": [-5.97, -3.17]}, "clean slab": {"band_edges_from_the_vacuum_on_a_2x2_mesh_through_Gamma_eV": [-7.74, -1.76]}, "D3's_part_of_heaped_less_flat_which_can_jump_with_coordination_eV": 0.41}, "lone_adatom": {"binding_against_the_free_atom_eV": {"r²SCAN+rVV10": 1.28, "PBEsol": 1.02, "rev-vdW-DF2": 0.98, "HSE06+D3(BJ)": 1.0}, "in_r²SCAN+rVV10": {"each_atom's_nearest_in_the_slab_ang": ["O 2.25"], "heights_over_the_clean_slab's_highest_atom_but_H_ang": [0.83], "largest_move_of_a_slab_atom_but_H_ang": 0.25, "bader_charge_e": -0.09, "atoms'_Hirshfeld_moments_muB": [0.7], "moment_of_the_cell_muB": 1.0, "highest_filled_and_lowest_empty_level_on_the_mesh_from_the_vacuum_eV": [-5.46, -4.05]}}, "free_atom's_unpaired_electrons": {"r²SCAN+rVV10": 1.0, "PBEsol": 1.0, "rev-vdW-DF2": 1.0, "HSE06+D3(BJ)": 1.0}, "bulk_metal_cohesive_energy_eV": {"r²SCAN+rVV10": 3.82, "PBEsol": 3.73, "rev-vdW-DF2": 3.37}, "clean_slab_in_r²SCAN+rVV10": {"band_edges_from_the_vacuum_on_a_2x2_mesh_through_Gamma_eV": [-7.01, -2.15]}, "other_runs": "Those of the lone adatom, the clean slab and the other references are in this pair's record of two atoms, and each smaller cluster's in its own.", "notes_on_the_results": {"doubts": ["With 6 Au a reacted structure lies lower in r²SCAN+rVV10, so the intact ones that the energies use are only metastable."]}, "run_times": ["relaxations with a learned potential, and not DFT, 5 runs (132 atoms): 2 to 36 s each on one shared H100.", "search for a cluster's structures on the learned potential PET-MAD-S v1.6.0 (132 atoms): 1,303 s on 8 vCPUs (AMD EPYC).", "search for a cluster's structures on the learned potential PET-OMat-S v1.0.0 (132 atoms): 1,224 s on 8 vCPUs (AMD EPYC).", "r²SCAN+rVV10 points of a first look at a cluster, in the DFT code, 8 runs (132 atoms): 230 to 853 s each on 8 vCPUs (AMD EPYC, Intel Xeon).", "r²SCAN+rVV10 points of a first look at a cluster (first steps chosen on PET-MAD-S v1.6.0, corrected to them), in the DFT code, 9 runs (132 atoms): 211 to 845 s each on 8 vCPUs (AMD EPYC, Intel Xeon).", "r²SCAN+rVV10 points of a first look at a cluster (first steps chosen on PET-OMat-S v1.0.0, corrected to them), in the DFT code, 8 runs (132 atoms): 259 to 693 s each on 8 vCPUs (AMD EPYC, Intel Xeon).", "r²SCAN+rVV10 points that relax a cluster (first steps chosen on PET-MAD-S v1.6.0, corrected to them), in the DFT code, 4 runs (132 atoms): 68 to 860 s each on 8 vCPUs (AMD EPYC, Intel Xeon).", "r²SCAN+rVV10 points that relax a cluster, in the DFT code, 3 runs (132 atoms): 152 to 376 s each on 8 vCPUs (AMD EPYC, Intel Xeon).", "r²SCAN+rVV10 points that relax a cluster (first steps chosen on PET-OMat-S v1.0.0, corrected to them), in the DFT code, 2 runs (132 atoms): 249 to 368 s each on 8 vCPUs (AMD EPYC, Intel Xeon).", "r²SCAN+rVV10 points that relax a cluster, with the search for lower states, in the DFT code, 2 runs (132 atoms): 563 to 854 s each on 16 vCPUs (AMD EPYC).", "r²SCAN+rVV10 points that relax a cluster, with the search for lower states (first steps chosen on PET-OMat-S v1.0.0, corrected to them), in the DFT code (132 atoms): 515 s on 16 vCPUs (AMD EPYC).", "r²SCAN+rVV10 points that relax a cluster, with the search for lower states (first steps chosen on PET-MAD-S v1.6.0, corrected to them), in the DFT code, 3 runs (132 atoms): 677 to 1,181 s each on 16 vCPUs (AMD EPYC, Intel Xeon).", "PBEsol points that relax a cluster, with the search for lower states, in the DFT code, 2 runs (132 atoms): 263 to 337 s each on 16 vCPUs (AMD EPYC).", "rev-vdW-DF2 points that relax a cluster, with the search for lower states, in the DFT code, 2 runs (132 atoms): 255 to 546 s each on 16 vCPUs (AMD EPYC, Intel Xeon).", "HSE06+D3(BJ) single point, with no result as it ran out of memory, 2 runs: 3,162 to 3,256 s each on 32 vCPUs (AMD EPYC 9755).", "HSE06+D3(BJ) single point of a cluster on its slab, with the search for lower states, in the DFT code, 2 runs (132 atoms): 103 to 108 s each on one H100.", "r²SCAN+rVV10 single points of a cluster lifted off its slab, with the search for lower states, in the DFT code, 2 runs (6 atoms): 63 to 160 s each on 8 vCPUs (AMD EPYC 9755)."]}